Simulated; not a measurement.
{"material": "Pn-3m SiC₂N₄(100) on P4/nmm BaHI(001)", "family": "junctions of semiconductors and insulators", "design": {"substrate": "BaHI", "film": "SiC2N4", "fit": 1}, "method": "One abrupt interface between two stoichiometric slabs in vacuum, at 0 K, with the film strained to the substrate. Indices are on the axes of each space group's standard setting. Each crystal was relaxed beforehand in r²SCAN+rVV10 in VASP. The learned potential PET-MAD ranked its faces and endings, and with D3 chose the arrangement, and but for magnetic metals and some other magnets set the film's thinning and inner displacements and each slab's far face, which DFT holds as they are. r²SCAN+rVV10 in our DFT code (PAW, 480 eV, dipole correction) relaxed up to 6 Å on each side of the interface, and the same atoms of each slab alone, for up to three pairs of endings. The values are those of the pair with the highest work of separation less the cost of its two cuts, which is the potential's less what the bare slabs gain in DFT. Band edges are those of the unstrained bulk crystals in HSE06, plus any spin–orbit shift from r²SCAN in VASP, lined up by the atoms' potentials in each slab's middle, and followed to the interface along any field there.", "check_against_measurements": {"summary": "The valence offsets were compared with published measurements on 103 pairs, whatever face was measured, and the conduction offsets on 40, many of them derived from measured gaps. They were 0.91 and 0.93 eV off (root mean square). Half of the valence offsets were within 0.38 eV, but 19 missed by over 1 eV, and the worst by 3.9 eV. Sorted afterwards, those with a face that is said to be made neutral by a partly filled plane, or with a warning of a field, did no better than predicting no change, and those with a gap of over 6 eV were about 1.2 eV off. The work and the dipole are unchecked. About a fifth of the library was added after this comparison: most of its magnets, ordered alloys and semimetals, every crystal of over 24 atoms, and those with Pr, Nd or a noble gas.", "properties": {"valence offset": {"bar": "missed, with a mean error in a change of 0.92 eV, against a bar of 0.35 and 1.76 for predicting no change", "least_change_taken_as_resolved": "0.95 eV"}, "conduction offset": {"bar": "missed, with a mean error in a change of 0.70 eV, against a bar of 0.35 and 1.42 for predicting no change", "least_change_taken_as_resolved": "0.95 eV"}}}, "warnings": ["Nothing tests how far the two crystals would react in time, or whether this interface could be grown. Other faces, endings or oxygen contents can give very different values."], "caution": "Some of these results are doubtful; see the notes after them.", "substrate": {"formula": "BaHI", "space_group": "P4/nmm", "lattice_lengths_A": [4.715, 4.715, 7.7], "face": "(001)", "cells_in_the_ending": 1, "outer_planes_before_relaxing": "I, Ba at 1.3 Å, H₂ at 2.6 Å", "on_the_relaxed_bare_face": "each element's outermost atom lies at a depth of 0.0 Å for I, 1.4 Å for Ba and 2.7 Å for H", "hse06_gap_eV": 3.49, "r2scan_rvv10_gap_without_spin_orbit_coupling_eV": 3.06, "spin_orbit_coupling_included": true, "bare_ionisation_energy_eV": 6.22, "bare_electron_affinity_eV": 2.73}, "film": {"formula": "SiC2N4", "space_group": "Pn-3m", "lattice_lengths_A": [6.639, 6.639, 6.639], "face": "(100)", "cells_in_the_ending": 1, "outer_planes_before_relaxing": "N, C at 0.7 Å, N at 1.4 Å, Si at 2.4 Å (the cut goes through a plane of N₂, and leaves it partly filled, with N)", "on_the_relaxed_bare_face": "each element's outermost atom lies at a depth of 0.0 Å for N, 0.0 Å for C and 1.0 Å for Si", "note": "The lattice lengths are the unstrained crystal's, and the bare levels the strained film's.", "hse06_gap_eV": 5.56, "r2scan_rvv10_gap_without_spin_orbit_coupling_eV": 4.79, "spin_orbit_coupling_included": false, "bare_ionisation_energy_eV": 8.93, "bare_electron_affinity_eV": 3.37}, "fit": "1 cell of SiC₂N₄(100) on 2 of BaHI(001), with [001] along [110], in 44.5 Å² and 78 atoms; the film is strained by +0.4% and +0.4% in the plane and −1.4% along its normal", "values": {"valence_offset_eV": -1.12, "conduction_offset_eV": 0.95, "work_of_separation_J_per_m2": 0.53, "shortest_distance_across_A": 2.64, "interface_dipole_eV": 1.59, "alignment": "straddling (type I), with the lower conduction edge in BaHI and the higher valence edge in BaHI"}, "standard_errors": {}, "definitions": {"valence_offset_eV": "The film's valence edge less the substrate's.", "conduction_offset_eV": "The film's conduction edge less the substrate's.", "work_of_separation_J_per_m2": "The energy to part the interface into two relaxed slabs, with the film still strained.", "shortest_distance_across_A": "The shortest distance between an atom of the substrate and one of the film.", "interface_dipole_eV": "How far joining raises the film's levels against the substrate's, from where a common vacuum level puts them."}, "search": ["the learned potential PET-MAD, with D3's dispersion, relaxed 32 placings, and has a work of separation of 0.42 J/m² for this one", "BaHI ends, before relaxing and in one cell of its face, in I, Ba at 1.3 Å, H₂ at 2.6 Å", "SiC₂N₄ ends, before relaxing and in one cell of its face, in N, C at 0.7 Å, N at 1.4 Å, Si at 2.4 Å (the cut goes through a plane of N₂, and leaves it partly filled, with N)"], "other_endings": [], "bonding": "shortest distance across 2.64 Å (Si–I, the film's atom first); contacts within 1.17 times their covalent radii and 0.7 Å of both atoms' shortest: Si–I 2.2 per nm² at 2.64 Å, N–Ba 2.2 per nm² at 2.66 Å", "structure": {"cell_A": [[4.715, 4.715, 0.0], [-4.715, 4.715, 0.0], [0.0, 0.0, 56.0]], "symbols": "I Ba H H Ba I I Ba H H Ba I I Ba H H Ba I I Ba H H Ba I I Ba H H Ba I I Ba H H Ba I N C N Si N N C C N N Si N N C C N N Si N N C C N N Si N N C C N N Si N N C C N N Si N C N", "substrate_atoms": 36, "positions_from_the_learned_potential_A": [[-2.36, 4.71, 7.56], [-0.0, 2.36, 8.97], [0.0, 9.43, 10.27], [2.35, 2.35, 10.27], [-2.36, 4.72, 11.6], [0.0, 2.36, 12.87], [-2.36, 4.71, 15.31], [0.0, 2.36, 16.61], [0.0, 0.0, 17.94], [2.36, 2.36, 17.94], [-2.36, 4.71, 19.27], [0.0, 2.36, 20.57], [-2.36, 4.71, 23.01], [-0.0, 2.36, 24.43], [4.69, 4.71, 25.64], [2.36, 2.38, 25.65], [-2.35, 4.71, 27.11], [-0.01, 2.36, 28.21], [2.36, 4.71, 7.56], [-0.0, 7.07, 8.97], [0.0, 4.71, 10.27], [2.35, 7.07, 10.27], [2.35, 4.72, 11.6], [-0.0, 7.07, 12.87], [2.36, 4.71, 15.31], [-0.0, 7.07, 16.61], [0.0, 4.71, 17.94], [-2.36, 2.36, 17.94], [2.36, 4.71, 19.27], [-0.0, 7.07, 20.57], [2.36, 4.71, 23.01], [-0.0, 7.07, 24.42], [0.03, 4.72, 25.65], [2.34, 7.04, 25.64], [2.36, 4.71, 27.0], [0.01, 7.1, 28.26], [4.32, 4.74, 48.44], [3.46, 5.42, 48.02], [2.46, 6.13, 47.56], [-2.04, 2.76, 46.7], [-3.22, 3.6, 45.95], [-0.56, 3.45, 46.43], [0.33, 8.45, 45.6], [0.33, 3.9, 45.74], [3.95, 3.95, 45.2], [1.2, 4.37, 45.08], [2.62, 4.14, 44.17], [2.88, 5.51, 43.26], [2.44, 2.75, 43.26], [2.66, 6.49, 42.58], [-2.05, 6.5, 42.58], [-2.28, 2.75, 41.9], [-1.83, 5.53, 41.89], [-2.05, 4.14, 40.94], [-3.44, 4.35, 39.99], [-0.67, 3.9, 39.98], [0.3, 8.85, 39.31], [0.3, 4.15, 39.31], [-0.67, 8.61, 38.63], [1.28, 4.36, 38.64], [2.66, 4.13, 37.67], [2.88, 5.51, 36.71], [2.44, 2.75, 36.71], [2.66, 6.49, 36.03], [-2.05, 6.5, 36.03], [-2.28, 2.75, 35.35], [-1.83, 5.53, 35.34], [-1.97, 4.12, 34.47], [-3.24, 4.24, 33.33], [-0.49, 3.99, 33.61], [0.55, 8.41, 32.82], [0.67, 3.97, 33.4], [-0.34, 7.83, 32.21], [1.9, 4.01, 33.21], [2.73, 2.95, 32.22], [-2.81, 6.61, 31.34], [-2.5, 5.65, 30.55], [-2.31, 4.76, 29.82]], "relaxed_positions_A": [[-2.36, 4.71, 7.56], [-0.0, 2.36, 8.97], [0.0, 9.43, 10.27], [2.35, 2.35, 10.27], [-2.36, 4.72, 11.6], [0.0, 2.36, 12.87], [-2.36, 4.71, 15.31], [0.0, 2.36, 16.61], [0.0, 0.0, 17.94], [2.36, 2.36, 17.94], [-2.36, 4.71, 19.27], [0.0, 2.36, 20.57], [-2.36, 4.71, 23.01], [-0.04, 2.37, 24.44], [4.62, 4.65, 25.71], [2.38, 2.42, 25.7], [-2.43, 4.75, 27.11], [-0.08, 2.36, 28.21], [2.36, 4.71, 7.56], [-0.0, 7.07, 8.97], [0.0, 4.71, 10.27], [2.35, 7.07, 10.27], [2.35, 4.72, 11.6], [0.0, 7.07, 12.87], [2.36, 4.71, 15.31], [0.0, 7.07, 16.61], [0.0, 4.71, 17.94], [-2.36, 2.36, 17.94], [2.36, 4.71, 19.27], [0.0, 7.07, 20.57], [2.36, 4.71, 23.01], [-0.05, 7.1, 24.24], [-0.05, 4.85, 25.73], [2.18, 7.08, 25.74], [2.26, 4.76, 27.02], [-0.22, 7.29, 28.66], [5.88, 3.9, 47.28], [5.03, 4.58, 46.86], [4.02, 5.28, 46.4], [-0.47, 1.92, 45.54], [-1.66, 2.76, 44.79], [1.0, 2.61, 45.27], [1.89, 7.61, 44.45], [1.89, 3.06, 44.58], [5.51, 3.11, 44.05], [2.76, 3.53, 43.92], [4.18, 3.3, 43.01], [4.44, 4.67, 42.1], [4.0, 1.91, 42.1], [4.22, 5.65, 41.42], [-0.49, 5.66, 41.42], [-0.72, 1.91, 40.74], [-0.27, 4.69, 40.74], [-0.49, 3.3, 39.79], [-1.88, 3.51, 38.83], [0.89, 3.06, 38.82], [1.87, 8.01, 38.15], [1.86, 3.31, 38.15], [0.89, 7.77, 37.47], [2.84, 3.52, 37.48], [4.22, 3.29, 36.51], [4.44, 4.67, 35.55], [4.0, 1.91, 35.55], [4.22, 5.65, 34.87], [-0.49, 5.66, 34.87], [-0.72, 1.91, 34.19], [-0.27, 4.69, 34.19], [-0.86, 3.35, 33.34], [-2.51, 3.51, 33.01], [0.05, 3.22, 31.9], [1.12, 8.24, 32.5], [1.12, 3.53, 31.45], [-0.0, 8.33, 32.04], [2.19, 3.83, 30.93], [3.57, 2.84, 31.11], [-1.46, 5.97, 31.49], [-1.98, 5.24, 30.59], [-2.45, 4.54, 29.76]], "largest_force_eV_per_A": 0.027}, "notes_on_the_results": {"warnings": ["SiC₂N₄'s bare levels, and so the dipole, are those of its partly filled plane, and may be far from a real surface's. So may the line-up, where the crystals hardly bond.", "The joined cell has rearranged, moving an atom of N in SiC₂N₄ by 3.0 Å, and another search could end elsewhere.", "Alone, the slab of SiC₂N₄ has rearranged, moving an atom of N by 2.7 Å. Its bare levels are that slab's, and the work is measured against it."]}, "run_times": ["structure search with the learned potential PET-MAD and D3 (78 atoms): 290 s on 16 vCPUs (AMD EPYC).", "r²SCAN+rVV10 potentials and edges of a bulk crystal in our DFT code, 2 runs (6 to 14 atoms): 5 s each on 16 vCPUs (AMD EPYC, Intel Xeon).", "HSE06 band edges of a bulk crystal in our DFT code, 2 runs (6 to 14 atoms): 7 to 8 s each on 16 vCPUs (AMD EPYC).", "r²SCAN+rVV10 relaxation of a slab in our DFT code, 4 runs (36 to 78 atoms): 33 to 1,107 s each on 16 vCPUs (AMD EPYC).", "r²SCAN+rVV10 single point of a slab in our DFT code, 3 runs (36 to 78 atoms): 13 to 59 s each on 16 vCPUs (AMD EPYC)."]}